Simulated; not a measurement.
{"material": "amorphous Si₅₄Al₂₅Y₁₁Mg₁₀ oxynitride with 6% N", "family": "silicate, aluminate and oxynitride glasses", "design": {"Al": 25, "Mg": 10, "Sr": 0, "La": 0, "Y": 11, "Sc": 0, "Ta": 0, "Ti": 0, "nitrogen": 6}, "nominal_atomic_percent": {"Si": 20.23, "Al": 9.36, "Y": 4.12, "Mg": 3.75, "O": 58.79, "N": 3.75}, "method": "One small cell of this glass, which a learned potential quenched from the melt. r²SCAN in the DFT code relaxed the atoms without spin, in a cell whose volume the potential had set, and HSE06 was run on the result. A gap lies between a cell's highest filled and lowest empty levels at Γ, so tail and defect states count. The formation energy is from the elements' crystals and O₂ and N₂ molecules, with no correction. The quench is many orders of magnitude faster than any real melt's, and the glass has no hydrogen or pores, so a deposited film may be denser or lighter. This composition may crystallise, unmix or lose nitrogen when it is really melted.", "check_against_measurements": "None of these values has been checked against measurements.", "atoms_in_the_cell": {"Al": 8, "Mg": 3, "N": 3, "O": 47, "Si": 16, "Y": 3}, "shows_crystalline_order": false, "formation_energy_ev_per_atom": -2.939, "r2scan_gap_ev": 4.325, "hse06_gap_ev": 5.318, "relaxation": {"converged": true, "steps": 5, "energy_change_ev": -0.087, "largest_force_left_ev_per_angstrom": 0.055}, "structure_from_the_learned_potential": {"cubic_cell_side_angstrom": 10.184, "positions_angstrom": {"Al": [[6.637, 2.769, 8.97], [4.364, 7.289, 9.299], [4.267, 2.873, 1.214], [0.448, 7.144, 4.139], [0.682, 7.53, 0.04], [8.596, 9.238, 5.475], [2.46, 4.573, 4.749], [9.602, 6.835, 7.186]], "Mg": [[3.4, 10.058, 2.785], [4.531, 4.98, 6.992], [1.459, 4.914, 2.01]], "N": [[7.158, 9.095, 6.603], [0.725, 2.494, 7.056], [6.662, 3.898, 4.651]], "O": [[2.556, 7.56, 6.725], [6.105, 3.691, 7.458], [2.948, 1.698, 8.597], [2.918, 9.454, 4.748], [3.791, 5.648, 8.797], [9.413, 0.485, 5.981], [8.127, 3.204, 9.781], [8.04, 4.842, 1.692], [5.117, 3.515, 2.621], [5.671, 6.194, 3.117], [7.807, 2.14, 1.964], [7.698, 9.706, 3.955], [4.711, 10.151, 6.654], [1.828, 6.218, 0.415], [6.309, 8.688, 1.862], [9.644, 7.708, 5.578], [10.17, 5.917, 2.876], [8.153, 7.323, 2.867], [1.527, 4.262, 8.915], [1.079, 9.05, 0.82], [4.626, 0.912, 4.051], [2.892, 1.644, 5.938], [0.081, 5.263, 6.934], [1.573, 10.02, 7.45], [3.885, 1.13, 1.344], [5.473, 6.748, 6.467], [2.514, 4.381, 6.488], [7.943, 6.808, 7.65], [4.191, 4.911, 4.727], [6.584, 1.572, 5.855], [1.953, 6.219, 4.347], [4.009, 8.169, 2.848], [1.801, 3.489, 3.475], [8.884, 9.662, 1.69], [5.739, 8.11, 8.647], [9.792, 2.465, 4.375], [0.577, 7.751, 8.412], [4.797, 6.843, 0.708], [0.519, 8.696, 3.363], [6.431, 1.035, 8.371], [3.089, 8.549, 9.1], [9.348, 6.851, 0.533], [0.92, 0.954, 2.549], [8.478, 3.021, 6.551], [5.272, 2.693, 10.002], [10.119, 3.281, 1.728], [3.014, 4.085, 0.871]], "Si": [[6.593, 7.633, 7.325], [5.218, 7.437, 2.103], [2.026, 1.41, 7.33], [1.993, 8.516, 7.847], [6.949, 3.219, 6.12], [2.63, 5.03, 9.779], [0.546, 2.472, 3.058], [9.663, 2.054, 5.987], [6.315, 0.314, 6.903], [7.764, 8.871, 2.565], [1.133, 4.143, 7.357], [8.487, 3.338, 1.169], [3.791, 0.457, 5.353], [8.872, 6.207, 1.916], [0.298, 9.644, 2.096], [5.497, 4.666, 3.739]], "Y": [[3.79, 7.419, 4.988], [4.398, 0.538, 9.498], [6.524, 1.793, 3.551]]}}, "structure_relaxed_by_dft": {"cubic_cell_side_angstrom": 10.184, "positions_angstrom": {"Al": [[6.649, 2.758, 8.962], [4.366, 7.302, 9.291], [4.263, 2.868, 1.204], [0.441, 7.133, 4.153], [0.688, 7.556, 0.048], [8.598, 9.241, 5.474], [2.462, 4.567, 4.756], [9.593, 6.823, 7.201]], "Mg": [[3.413, 10.057, 2.805], [4.533, 4.981, 7.007], [1.438, 4.899, 1.99]], "N": [[7.143, 9.079, 6.58], [0.716, 2.499, 7.054], [6.659, 3.881, 4.631]], "O": [[2.591, 7.538, 6.75], [6.105, 3.683, 7.447], [2.944, 1.711, 8.563], [2.937, 9.445, 4.771], [3.795, 5.656, 8.806], [9.388, 0.508, 5.979], [8.142, 3.213, 9.757], [8.048, 4.847, 1.663], [5.117, 3.521, 2.603], [5.665, 6.19, 3.11], [7.79, 2.154, 1.943], [7.719, 9.682, 3.945], [4.705, 10.178, 6.666], [1.831, 6.229, 0.427], [6.326, 8.672, 1.869], [9.635, 7.701, 5.596], [10.171, 5.891, 2.898], [8.161, 7.302, 2.879], [1.522, 4.284, 8.92], [1.12, 9.058, 0.852], [4.621, 0.933, 4.057], [2.856, 1.642, 5.916], [0.086, 5.261, 6.913], [1.58, 10.004, 7.412], [3.864, 1.132, 1.343], [5.476, 6.734, 6.487], [2.522, 4.385, 6.501], [7.933, 6.784, 7.666], [4.192, 4.909, 4.723], [6.618, 1.564, 5.855], [1.962, 6.223, 4.36], [4.026, 8.183, 2.863], [1.784, 3.491, 3.469], [8.896, 9.628, 1.67], [5.74, 8.129, 8.648], [9.771, 2.481, 4.375], [0.588, 7.743, 8.417], [4.781, 6.858, 0.709], [0.5, 8.685, 3.375], [6.411, 1.03, 8.371], [3.095, 8.576, 9.095], [9.374, 6.862, 0.559], [0.891, 0.956, 2.565], [8.474, 3.055, 6.561], [5.276, 2.679, 9.996], [10.113, 3.287, 1.717], [3.009, 4.093, 0.865]], "Si": [[6.594, 7.632, 7.337], [5.22, 7.437, 2.104], [2.01, 1.399, 7.312], [2.003, 8.505, 7.842], [6.941, 3.224, 6.112], [2.63, 5.055, 9.785], [0.515, 2.48, 3.055], [9.64, 2.074, 5.991], [6.318, 0.312, 6.901], [7.784, 8.848, 2.56], [1.135, 4.144, 7.36], [8.475, 3.338, 1.147], [3.796, 0.466, 5.361], [8.889, 6.2, 1.929], [0.294, 9.64, 2.103], [5.489, 4.659, 3.723]], "Y": [[3.808, 7.426, 5.002], [4.39, 0.539, 9.48], [6.548, 1.774, 3.562]]}}, "run_times": ["a learned potential's quench at 7 K/ps in LAMMPS, 4 melts to a run, 4 runs (398 to 403 atoms): 3,466 to 3,539 s each on 4 vCPUs (AMD EPYC).", "a learned potential's quench of 6 small cells in LAMMPS (80 atoms): 194 s on 4 vCPUs (AMD EPYC).", "r²SCAN relaxation, 6 runs (80 to 83 atoms): 27 to 62 s each on 16 vCPUs (Intel Xeon).", "r²SCAN single point, 6 runs (80 to 83 atoms): 7 to 19 s each on 16 vCPUs (Intel Xeon).", "HSE06 single point, 6 runs (80 to 83 atoms): 14 to 27 s each on 16 vCPUs (Intel Xeon)."]}